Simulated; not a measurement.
{"material": "R-3m Sr₃P₂O₈(0001) on R-3 In₆WO₁₂(0001)", "family": "junctions of semiconductors and insulators", "design": {"substrate": "In6WO12", "film": "Sr3P2O8", "fit": 1}, "method": "One abrupt interface between two stoichiometric slabs in vacuum, at 0 K, with the film strained to the substrate. Indices are on the axes of each space group's standard setting. Each crystal was relaxed beforehand in r²SCAN+rVV10 in VASP. The learned potential PET-MAD ranked its faces and endings, and with D3 chose the arrangement, and but for magnetic metals and some other magnets set the film's thinning and inner displacements and each slab's far face, which DFT holds as they are. r²SCAN+rVV10 in our DFT code (PAW, 480 eV, dipole correction) relaxed up to 6 Å on each side of the interface, and the same atoms of each slab alone, for up to three pairs of endings. The values are those of the pair with the highest work of separation less the cost of its two cuts, which is the potential's less what the bare slabs gain in DFT. Band edges are those of the unstrained bulk crystals in HSE06, plus any spin–orbit shift from r²SCAN in VASP, lined up by the atoms' potentials in each slab's middle, and followed to the interface along any field there.", "check_against_measurements": {"summary": "The valence offsets were compared with published measurements on 103 pairs, whatever face was measured, and the conduction offsets on 40, many of them derived from measured gaps. They were 0.91 and 0.93 eV off (root mean square). Half of the valence offsets were within 0.38 eV, but 19 missed by over 1 eV, and the worst by 3.9 eV. Sorted afterwards, those with a face that is said to be made neutral by a partly filled plane, or with a warning of a field, did no better than predicting no change, and those with a gap of over 6 eV were about 1.2 eV off. The work and the dipole are unchecked. About a fifth of the library was added after this comparison: most of its magnets, ordered alloys and semimetals, every crystal of over 24 atoms, and those with Pr, Nd or a noble gas.", "properties": {"valence offset": {"bar": "missed, with a mean error in a change of 0.92 eV, against a bar of 0.35 and 1.76 for predicting no change", "least_change_taken_as_resolved": "0.95 eV"}, "conduction offset": {"bar": "missed, with a mean error in a change of 0.70 eV, against a bar of 0.35 and 1.42 for predicting no change", "least_change_taken_as_resolved": "0.95 eV"}}}, "known_limit": "Our DFT code often warns that a k-mesh, which is shifted off Γ, lacks the crystal's symmetry. For 107 bulk crystals with that warning, the HSE06 gaps were within 0.1 eV of VASP's. Its effect on the slabs is untested.", "warnings": ["Nothing tests how far the two crystals would react in time, or whether this interface could be grown. Other faces, endings or oxygen contents can give very different values."], "substrate": {"formula": "In6WO12", "space_group": "R-3", "lattice_lengths_A": [9.497, 9.497, 8.948], "face": "(0001)", "cells_in_the_ending": 1, "outer_planes_before_relaxing": "O₃, O₃ at 0.5 Å, In₃W at 0.9 Å, In₃ at 1.3 Å", "on_the_relaxed_bare_face": "each element's outermost atom lies at a depth of 0.0 Å for O, 0.8 Å for W and 0.9 Å for In", "hse06_gap_eV": 3.72, "r2scan_rvv10_gap_without_spin_orbit_coupling_eV": 2.7, "spin_orbit_coupling_included": true, "bare_ionisation_energy_eV": 8.07, "bare_electron_affinity_eV": 4.35}, "film": {"formula": "Sr3P2O8", "space_group": "R-3m", "lattice_lengths_A": [5.363, 5.363, 19.742], "face": "(0001)", "cells_in_the_ending": 1, "outer_planes_before_relaxing": "Sr, O₃ at 0.5 Å, P at 1.1 Å, SrO₂ at 2.5 Å", "on_the_relaxed_bare_face": "each element's outermost atom lies at a depth of 0.0 Å for Sr, 0.3 Å for O and 0.9 Å for P", "note": "The lattice lengths are the unstrained crystal's, and the bare levels the strained film's.", "hse06_gap_eV": 7.53, "r2scan_rvv10_gap_without_spin_orbit_coupling_eV": 6.48, "spin_orbit_coupling_included": true, "bare_ionisation_energy_eV": 5.48, "bare_electron_affinity_eV": -2.05}, "fit": "3 cells of Sr₃P₂O₈(0001) on 1 of In₆WO₁₂(0001), with [01-10] along [11-20], in 78.1 Å² and 250 atoms; the film is strained by +2.2% and +2.2% in the plane and −1.0% along its normal", "values": {"valence_offset_eV": 0.32, "conduction_offset_eV": 4.14, "work_of_separation_J_per_m2": 0.67, "shortest_distance_across_A": 2.32, "interface_dipole_eV": -2.26, "alignment": "staggered (type II), with the lower conduction edge in In₆WO₁₂ and the higher valence edge in Sr₃P₂O₈"}, "standard_errors": {}, "definitions": {"valence_offset_eV": "The film's valence edge less the substrate's.", "conduction_offset_eV": "The film's conduction edge less the substrate's.", "work_of_separation_J_per_m2": "The energy to part the interface into two relaxed slabs, with the film still strained.", "shortest_distance_across_A": "The shortest distance between an atom of the substrate and one of the film.", "interface_dipole_eV": "How far joining raises the film's levels against the substrate's, from where a common vacuum level puts them."}, "search": ["the learned potential PET-MAD, with D3's dispersion, relaxed 32 placings, and has a work of separation of 0.67 J/m² for this one", "In₆WO₁₂ ends, before relaxing and in one cell of its face, in O₃, O₃ at 0.5 Å, In₃W at 0.9 Å, In₃ at 1.3 Å", "Sr₃P₂O₈ ends, before relaxing and in one cell of its face, in Sr, O₃ at 0.5 Å, P at 1.1 Å, SrO₂ at 2.5 Å"], "other_endings": [], "bonding": "shortest distance across 2.32 Å (O–In, the film's atom first); contacts within 1.17 times their covalent radii and 0.7 Å of both atoms' shortest: O–In 3.8 per nm² at 2.32–2.38 Å, Sr–O 7.7 per nm² at 2.57–2.91 Å", "structure": {"cell_A": [[9.497, 0.0, 0.0], [-4.748, 8.224, 0.0], [0.0, 0.0, 53.76]], "symbols": "O O O O O O In In In W In In In O O O O O O O O O O O O In In In W In In In O O O O O O O O O O O O In In In W In In In O O O O O O O O O O O O In In In W In In In O O O O O O O O O O O O In In In W In In In O O O O O O O O O O O O In In In W In In In O O O O O O O O O O O O In In In W In In In O O O O O O Sr O O O P O Sr O P O O O Sr Sr O O O P O Sr O P O O O Sr Sr O O O P O Sr O P O O O Sr Sr O O O P O Sr O P O O O Sr Sr O O O P O Sr O P O O O Sr Sr O O O P O Sr O P O O O Sr Sr O O O P O Sr O P O O O Sr Sr O O O P O Sr O P O O O Sr Sr O O O P O Sr O P O O O Sr", "substrate_atoms": 133, "positions_from_the_learned_potential_A": [[0.8, 1.42, 7.06], [-3.93, 6.83, 7.06], [3.12, 8.22, 7.05], [4.02, 0.94, 7.49], [3.56, 4.27, 7.5], [6.67, 3.01, 7.49], [5.52, 4.82, 7.96], [6.16, 1.03, 7.96], [2.56, 2.37, 7.97], [9.49, 0.0, 7.88], [-0.98, 3.37, 8.4], [-1.34, 7.39, 8.4], [2.32, 5.69, 8.41], [0.89, 7.21, 8.55], [1.05, 3.85, 8.55], [-1.94, 5.39, 8.55], [4.11, 6.69, 9.17], [8.49, 1.32, 9.17], [1.65, 0.22, 9.17], [5.49, 4.18, 10.04], [5.62, 1.39, 10.04], [3.14, 2.66, 10.04], [-0.86, 3.71, 10.57], [-1.11, 7.11, 10.57], [1.97, 5.63, 10.57], [0.88, 7.52, 10.88], [1.32, 3.7, 10.88], [-2.21, 5.23, 10.88], [4.75, 2.74, 11.13], [3.89, 6.21, 11.27], [8.17, 1.75, 11.27], [2.18, 0.27, 11.27], [0.85, 1.81, 11.65], [-3.61, 6.59, 11.65], [2.76, 8.05, 11.65], [4.09, 1.28, 12.15], [3.81, 4.05, 12.15], [6.35, 2.9, 12.15], [0.66, 6.95, 13.01], [0.94, 4.18, 13.01], [-1.6, 5.32, 13.01], [3.9, 6.42, 13.52], [8.36, 1.64, 13.52], [1.98, 0.16, 13.52], [0.86, 2.05, 13.88], [-3.4, 6.45, 13.88], [2.54, 7.94, 13.88], [0.0, 5.48, 14.07], [3.88, 0.69, 14.27], [3.4, 4.52, 14.27], [6.96, 3.02, 14.27], [5.6, 4.54, 14.62], [5.88, 1.1, 14.62], [2.76, 2.58, 14.62], [-0.66, 4.02, 15.13], [-0.94, 6.79, 15.13], [1.6, 5.64, 15.13], [0.66, 1.47, 15.99], [-3.81, 6.92, 15.99], [3.15, 8.06, 15.99], [3.9, 0.94, 16.51], [3.61, 4.38, 16.51], [6.73, 2.9, 16.51], [5.61, 4.8, 16.86], [6.1, 0.97, 16.86], [2.54, 2.46, 16.86], [0.0, 0.0, 17.05], [-0.86, 3.43, 17.25], [-1.35, 7.26, 17.25], [2.21, 5.76, 17.25], [0.85, 7.28, 17.6], [1.13, 3.85, 17.6], [-1.98, 5.32, 17.6], [4.09, 6.76, 18.11], [8.56, 1.3, 18.11], [1.6, 0.16, 18.11], [5.41, 4.21, 18.98], [5.69, 1.44, 18.98], [3.15, 2.58, 18.98], [-0.85, 3.68, 19.49], [-1.13, 7.12, 19.49], [1.98, 5.65, 19.49], [0.86, 7.54, 19.84], [1.35, 3.71, 19.84], [-2.21, 5.2, 19.84], [4.75, 2.74, 20.04], [3.88, 6.17, 20.23], [8.15, 1.78, 20.23], [2.21, 0.28, 20.23], [0.85, 1.8, 20.59], [-3.61, 6.59, 20.59], [2.76, 8.06, 20.59], [4.09, 1.28, 21.1], [3.81, 4.05, 21.1], [6.35, 2.9, 21.1], [0.69, 6.91, 22.03], [0.9, 4.16, 22.03], [-1.65, 5.26, 22.06], [3.88, 6.42, 22.48], [8.36, 1.69, 22.44], [2.03, 0.14, 22.43], [0.88, 1.99, 22.75], [-3.41, 6.44, 22.81], [2.55, 8.0, 22.76], [0.03, 5.44, 23.15], [3.93, 0.69, 23.17], [3.36, 4.53, 23.22], [7.02, 3.13, 23.17], [5.51, 4.49, 23.59], [5.91, 1.21, 23.53], [2.79, 2.57, 23.51], [-0.8, 4.14, 24.27], [-0.81, 6.89, 24.11], [1.57, 5.49, 24.23], [0.64, 1.42, 24.79], [-3.58, 6.92, 24.9], [3.19, 8.11, 24.82], [3.92, 1.0, 25.51], [3.56, 4.27, 25.66], [6.61, 2.92, 25.79], [5.56, 4.9, 25.7], [6.1, 0.9, 25.64], [2.39, 2.41, 25.62], [9.45, 0.04, 26.0], [-1.01, 3.52, 26.61], [-1.5, 7.3, 26.1], [2.13, 5.6, 26.58], [0.9, 7.34, 26.68], [1.09, 3.65, 26.74], [-2.12, 5.4, 26.77], [4.21, 6.66, 26.84], [8.53, 1.24, 27.03], [1.62, 0.36, 26.91], [-0.02, 5.4, 46.71], [7.21, 1.38, 46.34], [-0.15, 2.71, 46.35], [7.13, 3.9, 46.33], [7.9, 2.66, 45.81], [-0.01, 5.4, 44.43], [1.56, 2.66, 44.43], [7.91, 2.66, 44.27], [-0.02, 5.4, 42.9], [0.71, 1.2, 42.4], [3.26, 2.65, 42.4], [0.72, 4.14, 42.4], [7.89, 2.66, 41.87], [1.56, 2.66, 40.36], [-0.73, 4.12, 39.81], [6.2, 2.69, 39.81], [8.72, 1.18, 39.81], [4.73, 8.14, 39.29], [1.56, 2.66, 37.95], [7.89, 2.66, 37.86], [4.73, 8.15, 37.76], [1.56, 2.66, 36.42], [2.27, 3.95, 35.9], [0.1, 2.63, 35.91], [2.32, 1.41, 35.91], [4.73, 2.66, 35.36], [7.89, 2.66, 33.84], [0.85, 1.38, 33.32], [3.03, 2.68, 33.32], [0.83, 3.91, 33.34], [1.57, 2.66, 32.8], [-1.46, 3.22, 31.36], [0.11, 5.28, 31.26], [1.58, 2.65, 31.27], [7.92, 2.7, 29.92], [-0.88, 3.71, 28.94], [6.46, 2.56, 29.48], [8.64, 1.36, 29.79], [1.43, 2.19, 28.89], [4.73, 2.66, 46.71], [-2.29, 6.86, 46.34], [-0.15, 8.19, 46.35], [2.38, 1.16, 46.33], [-1.6, 8.14, 45.81], [4.73, 2.66, 44.43], [1.56, 8.15, 44.43], [-1.59, 8.14, 44.27], [4.73, 2.66, 42.9], [0.71, 6.68, 42.4], [3.26, 8.13, 42.4], [5.47, 1.4, 42.4], [-1.6, 8.14, 41.87], [1.56, 8.14, 40.36], [4.02, 1.38, 39.81], [-3.3, 8.17, 39.81], [-0.78, 6.66, 39.81], [-0.02, 5.4, 39.29], [1.56, 8.15, 37.95], [-1.6, 8.14, 37.86], [-0.02, 5.4, 37.76], [1.56, 8.15, 36.42], [7.02, 1.2, 35.9], [0.1, 8.12, 35.91], [2.32, 6.89, 35.91], [4.73, 8.14, 35.36], [-1.6, 8.14, 33.84], [0.85, 6.87, 33.33], [3.04, 8.14, 33.35], [5.61, 1.2, 33.36], [1.57, 8.15, 32.83], [3.38, 0.07, 31.52], [4.62, 2.54, 31.23], [1.59, 8.19, 31.31], [-1.51, 8.09, 30.0], [3.88, 1.06, 29.28], [-3.02, 8.05, 29.66], [-0.87, 6.77, 29.54], [1.77, 8.22, 28.97], [4.73, 8.14, 46.71], [2.46, 4.12, 46.34], [4.6, 5.45, 46.35], [2.38, 6.64, 46.33], [3.15, 5.4, 45.81], [4.73, 8.14, 44.43], [6.31, 5.4, 44.43], [3.16, 5.4, 44.27], [4.73, 8.14, 42.9], [5.45, 3.94, 42.4], [-1.49, 5.39, 42.4], [5.47, 6.88, 42.4], [3.15, 5.4, 41.87], [6.31, 5.4, 40.36], [4.02, 6.86, 39.81], [1.45, 5.43, 39.81], [3.97, 3.92, 39.81], [4.73, 2.66, 39.29], [6.31, 5.41, 37.95], [3.14, 5.4, 37.86], [4.73, 2.66, 37.76], [6.31, 5.4, 36.42], [-2.48, 6.69, 35.9], [4.84, 5.38, 35.91], [7.07, 4.15, 35.91], [-0.02, 5.4, 35.36], [3.15, 5.4, 33.84], [5.59, 4.11, 33.32], [-1.73, 5.44, 33.33], [5.54, 6.64, 33.47], [6.29, 5.41, 32.87], [2.7, 5.29, 31.3], [4.79, 8.03, 31.44], [6.18, 5.56, 31.36], [3.14, 5.39, 29.82], [3.92, 6.69, 29.61], [1.88, 5.49, 28.89], [3.98, 4.18, 29.4], [6.21, 5.59, 29.02]], "relaxed_positions_A": [[0.8, 1.42, 7.06], [-3.93, 6.83, 7.06], [3.12, 8.22, 7.05], [4.02, 0.94, 7.49], [3.56, 4.27, 7.5], [6.67, 3.01, 7.49], [5.52, 4.82, 7.96], [6.16, 1.03, 7.96], [2.56, 2.37, 7.97], [9.49, 0.0, 7.88], [-0.98, 3.37, 8.4], [-1.34, 7.39, 8.4], [2.32, 5.69, 8.41], [0.89, 7.21, 8.55], [1.05, 3.85, 8.55], [-1.94, 5.39, 8.55], [4.11, 6.69, 9.17], [8.49, 1.32, 9.17], [1.65, 0.22, 9.17], [5.49, 4.18, 10.04], [5.62, 1.39, 10.04], [3.14, 2.66, 10.04], [-0.86, 3.71, 10.57], [-1.11, 7.11, 10.57], [1.97, 5.63, 10.57], [0.88, 7.52, 10.88], [1.32, 3.7, 10.88], [-2.21, 5.23, 10.88], [4.75, 2.74, 11.13], [3.89, 6.21, 11.27], [8.17, 1.75, 11.27], [2.18, 0.27, 11.27], [0.85, 1.81, 11.65], [-3.61, 6.59, 11.65], [2.76, 8.05, 11.65], [4.09, 1.28, 12.15], [3.81, 4.05, 12.15], [6.35, 2.9, 12.15], [0.66, 6.95, 13.01], [0.94, 4.18, 13.01], [-1.6, 5.32, 13.01], [3.9, 6.42, 13.52], [8.36, 1.64, 13.52], [1.98, 0.16, 13.52], [0.86, 2.05, 13.88], [-3.4, 6.45, 13.88], [2.54, 7.94, 13.88], [0.0, 5.48, 14.07], [3.88, 0.69, 14.27], [3.4, 4.52, 14.27], [6.96, 3.02, 14.27], [5.6, 4.54, 14.62], [5.88, 1.1, 14.62], [2.76, 2.58, 14.62], [-0.66, 4.02, 15.13], [-0.94, 6.79, 15.13], [1.6, 5.64, 15.13], [0.66, 1.47, 15.99], [-3.81, 6.92, 15.99], [3.15, 8.06, 15.99], [3.9, 0.94, 16.51], [3.61, 4.38, 16.51], [6.73, 2.9, 16.51], [5.61, 4.8, 16.86], [6.1, 0.97, 16.86], [2.54, 2.46, 16.86], [0.0, 0.0, 17.05], [-0.86, 3.43, 17.25], [-1.35, 7.26, 17.25], [2.21, 5.76, 17.25], [0.85, 7.28, 17.6], [1.13, 3.85, 17.6], [-1.98, 5.32, 17.6], [4.09, 6.76, 18.11], [8.56, 1.3, 18.11], [1.6, 0.16, 18.11], [5.41, 4.21, 18.98], [5.69, 1.44, 18.98], [3.15, 2.58, 18.98], [-0.85, 3.68, 19.49], [-1.13, 7.12, 19.49], [1.98, 5.65, 19.49], [0.86, 7.54, 19.84], [1.35, 3.71, 19.84], [-2.21, 5.2, 19.84], [4.75, 2.74, 20.04], [3.88, 6.17, 20.23], [8.15, 1.78, 20.23], [2.21, 0.28, 20.23], [0.85, 1.8, 20.59], [-3.61, 6.59, 20.59], [2.76, 8.06, 20.59], [4.09, 1.28, 21.1], [3.81, 4.05, 21.1], [6.35, 2.9, 21.1], [0.66, 6.96, 22.05], [0.95, 4.17, 22.05], [-1.61, 5.31, 22.04], [3.85, 6.39, 22.44], [8.36, 1.68, 22.43], [2.03, 0.13, 22.43], [0.89, 2.02, 22.77], [-3.44, 6.43, 22.77], [2.55, 7.98, 22.77], [-0.0, 5.48, 23.19], [3.92, 0.61, 23.2], [3.32, 4.51, 23.2], [7.0, 3.08, 23.2], [5.52, 4.49, 23.51], [5.88, 1.19, 23.51], [2.84, 2.53, 23.51], [-0.78, 4.09, 24.23], [-0.82, 6.84, 24.23], [1.59, 5.5, 24.23], [0.68, 1.43, 24.79], [-3.86, 6.9, 24.8], [3.16, 8.11, 24.8], [3.99, 0.97, 25.62], [3.61, 4.27, 25.64], [6.65, 2.94, 25.64], [5.6, 4.89, 25.61], [6.18, 0.91, 25.61], [2.45, 2.38, 25.61], [9.5, -0.01, 25.97], [-0.99, 3.51, 26.53], [-1.2, 7.3, 26.54], [2.19, 5.59, 26.54], [0.99, 7.35, 26.68], [1.13, 3.67, 26.68], [-2.13, 5.39, 26.68], [4.15, 6.7, 26.91], [8.5, 1.27, 26.92], [1.63, 0.26, 26.88], [-0.01, 5.44, 46.6], [7.22, 1.42, 46.23], [-0.14, 2.74, 46.24], [7.14, 3.93, 46.23], [7.91, 2.7, 45.7], [-0.0, 5.44, 44.33], [1.57, 2.7, 44.32], [7.92, 2.69, 44.16], [-0.01, 5.44, 42.79], [0.72, 1.23, 42.3], [3.27, 2.69, 42.3], [0.73, 4.17, 42.29], [7.9, 2.7, 41.77], [1.57, 2.7, 40.25], [-0.72, 4.15, 39.7], [6.21, 2.73, 39.7], [8.73, 1.21, 39.7], [4.74, 8.18, 39.19], [1.58, 2.7, 37.84], [7.9, 2.7, 37.75], [4.74, 8.18, 37.66], [1.57, 2.7, 36.31], [2.28, 3.98, 35.8], [0.11, 2.67, 35.8], [2.33, 1.44, 35.8], [4.74, 2.7, 35.25], [7.91, 2.7, 33.73], [0.87, 1.41, 33.28], [3.06, 2.71, 33.22], [0.83, 3.94, 33.18], [1.59, 2.68, 32.71], [-1.46, 3.29, 31.26], [-0.02, 5.49, 31.18], [1.62, 2.54, 31.19], [7.93, 2.79, 29.82], [-0.85, 3.79, 28.85], [6.48, 2.63, 29.36], [8.67, 1.44, 29.69], [1.42, 2.31, 28.84], [4.74, 2.7, 46.6], [-2.28, 6.9, 46.23], [-0.14, 8.22, 46.24], [2.39, 1.19, 46.23], [-1.59, 8.18, 45.7], [4.75, 2.7, 44.33], [1.57, 8.18, 44.32], [-1.58, 8.18, 44.16], [4.74, 2.7, 42.79], [0.72, 6.71, 42.3], [3.27, 8.17, 42.3], [5.48, 1.43, 42.29], [-1.59, 8.18, 41.77], [1.57, 8.18, 40.25], [4.03, 1.41, 39.7], [-3.29, 8.21, 39.7], [-0.77, 6.69, 39.7], [-0.01, 5.44, 39.19], [1.58, 8.18, 37.84], [-1.59, 8.18, 37.75], [-0.0, 5.44, 37.66], [1.57, 8.18, 36.31], [7.03, 1.24, 35.8], [0.11, 8.15, 35.8], [2.33, 6.92, 35.8], [4.74, 8.18, 35.25], [-1.59, 8.18, 33.73], [0.85, 6.91, 33.21], [3.04, 8.21, 33.22], [5.58, 1.23, 33.2], [1.57, 8.19, 32.7], [3.51, -0.32, 31.25], [4.67, 2.61, 31.14], [1.59, 8.22, 31.17], [-1.56, 8.13, 29.76], [3.78, 1.23, 29.24], [-3.08, 8.13, 29.57], [-1.0, 6.96, 28.89], [2.01, 8.27, 28.86], [4.74, 8.18, 46.6], [2.47, 4.16, 46.23], [4.61, 5.48, 46.24], [2.39, 6.67, 46.23], [3.16, 5.44, 45.7], [4.75, 8.18, 44.33], [6.32, 5.44, 44.32], [3.17, 5.43, 44.16], [4.74, 8.18, 42.79], [5.47, 3.97, 42.3], [-1.48, 5.43, 42.3], [5.48, 6.91, 42.29], [3.16, 5.44, 41.77], [6.32, 5.44, 40.25], [4.03, 6.9, 39.7], [1.46, 5.47, 39.7], [3.98, 3.95, 39.7], [4.74, 2.7, 39.19], [6.32, 5.44, 37.84], [3.16, 5.44, 37.75], [4.74, 2.7, 37.66], [6.32, 5.44, 36.31], [-2.46, 6.72, 35.8], [4.85, 5.41, 35.8], [7.08, 4.18, 35.8], [-0.01, 5.44, 35.25], [3.16, 5.44, 33.73], [5.6, 4.15, 33.17], [-1.72, 5.47, 33.22], [5.55, 6.68, 33.3], [6.32, 5.45, 32.72], [2.6, 5.26, 31.25], [4.82, 8.16, 31.38], [6.26, 5.57, 31.2], [3.08, 5.42, 29.81], [3.87, 6.73, 29.67], [1.84, 5.55, 28.84], [3.94, 4.24, 29.34], [6.05, 5.68, 28.87]], "largest_force_eV_per_A": 0.065}, "run_times": ["structure search with the learned potential PET-MAD and D3 (250 atoms): 957 s on 16 vCPUs (AMD EPYC).", "r²SCAN+rVV10 potentials and edges of a bulk crystal in our DFT code, 2 runs (13 to 19 atoms): 6 to 9 s each on 16 vCPUs (AMD EPYC, Intel Xeon).", "HSE06 band edges of a bulk crystal in our DFT code (19 atoms): 12 s on 60 vCPUs (AMD EPYC).", "HSE06 band edges of a bulk crystal in our DFT code (13 atoms): 11 s on 16 vCPUs (AMD EPYC).", "r²SCAN+rVV10 relaxation of a slab in our DFT code, 3 runs (117 to 250 atoms): 69 to 1,137 s each on 16 vCPUs (AMD EPYC, Intel Xeon).", "r²SCAN+rVV10 single point of a slab in our DFT code (250 atoms): 284 s on 60 vCPUs (Intel Xeon).", "r²SCAN+rVV10 single point of a slab in our DFT code, 2 runs (117 to 133 atoms): 141 to 163 s each on 16 vCPUs (Intel Xeon)."]}